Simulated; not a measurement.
{"material": "Fd-3m MgCu₂(111) on P-3m1 ZrSe₂(0001)", "family": "metals on semiconductors and insulators", "design": {"substrate": "ZrSe2", "film": "MgCu2", "fit": 1}, "method": "One abrupt interface between two stoichiometric slabs in vacuum, at 0 K, with the film strained to the substrate. Indices are on the axes of each space group's standard setting. Each crystal was relaxed beforehand in r²SCAN+rVV10 in VASP. The learned potential PET-MAD ranked its faces and endings, and with D3 chose the arrangement, and but for magnetic metals and some other magnets set the film's thinning and inner displacements and each slab's far face, which DFT holds as they are. r²SCAN+rVV10 in our DFT code (PAW, 480 eV, dipole correction) relaxed up to 6 Å on each side of the interface, and the same atoms of each slab alone, for up to three pairs of endings. The values are those of the pair with the highest work of separation less the cost of its two cuts, which is the potential's less what the bare slabs gain in DFT. Band edges are those of the unstrained bulk crystals in HSE06, plus any spin–orbit shift from r²SCAN in VASP, lined up by the atoms' potentials in each slab's middle, and followed to the interface along any field there.", "check_against_measurements": {"summary": "The barriers were compared with published measurements on 249 pairs, whatever face was measured and with a pair's two barriers related by its measured gap, and were 0.45 eV off for electrons and 0.53 for holes (root mean square), with the largest misses on wide gaps. Their differences between two substrates under one metal beat predicting none, though for electrons only narrowly without the gaps of over 5 eV, but those between two metals on one substrate didn't: they were 0.44 eV off against 0.38, though 70% of those measured at 0.2 eV or more had the right sign. The works were compared with those of 62 pairs, mostly from liquid drops on ceramics or glass and then raised by 28% (the median by which the solid metals' calculated surface energies exceed their liquids' measured surface tensions), and were 0.76 J/m² too high on average, most of all on nitrides, SiC and diamond, and their differences were worse than predicting none (1.04 against 0.54 J/m²). The dipole is unchecked. Where two metals' barriers were calculated to differ by 0.65 eV or more, the measured difference was typically a third of that, so a ranking of metals is the calculation's, and may not hold in real contacts. The 25 electron barriers that were calculated at 0.6 eV or less, with 1.5 eV or more for holes, were 0.5 eV too low on average. About a fifth of the library was added after this comparison: most of its magnets, ordered alloys and semimetals, every crystal of over 24 atoms, and those with Pr, Nd or a noble gas. Eleven electron barriers with those metals, seven of them Cr's, were then 0.77 eV off, or 0.43 without Cr on BN, which was 2.2 eV too low. Three more were stopped unfinished.", "properties": {"electron barrier": {"bar": "missed, with an error in a change of substrate of 0.63 eV, against a bar of 0.40 and 1.31 for predicting no change", "least_change_taken_as_resolved": "0.65 eV"}, "hole barrier": {"bar": "missed, with an error in a change of substrate of 0.80 eV, against a bar of 0.40 and 1.71 for predicting no change", "least_change_taken_as_resolved": "0.8 eV"}}, "failed": {"a barrier's change between two metals on one substrate": "an error of 0.44 eV, against a bar of 0.40 and 0.38 for predicting no change", "work of separation": "an error in a change of 1.04 J/m², against a bar of 0.45 and 0.54 for predicting no change"}}, "known_limit": "Against measurements of liquid metals on crystals with a gap, this method's works of separation did worse than predicting no change. They are those of ideal, clean faces, and can be many times the measured ones, above all on diamond, SiC and nitrides.", "warnings": ["Nothing tests how far the two crystals would react in time, or whether this interface could be grown. Other faces, endings or oxygen contents can give very different values."], "caution": "Some of these results are doubtful; see the notes after them.", "substrate": {"formula": "ZrSe2", "space_group": "P-3m1", "lattice_lengths_A": [3.796, 3.796, 6.192], "face": "(0001)", "cells_in_the_ending": 1, "outer_planes_before_relaxing": "Se, Zr at 1.6 Å", "on_the_relaxed_bare_face": "each element's outermost atom lies at a depth of 0.0 Å for Se and 1.6 Å for Zr", "hse06_gap_eV": 0.85, "r2scan_rvv10_gap_without_spin_orbit_coupling_eV": 0.6, "spin_orbit_coupling_included": true, "bare_ionisation_energy_eV": 5.94, "bare_electron_affinity_eV": 5.09}, "film": {"formula": "MgCu2", "space_group": "Fd-3m", "lattice_lengths_A": [6.94, 6.94, 6.94], "face": "(111)", "cells_in_the_ending": 1, "outer_planes_before_relaxing": "Mg, Cu at 0.5 Å, Mg at 1.0 Å, Cu₃ at 2.5 Å", "on_the_relaxed_bare_face": "each element's outermost atom lies at a depth of 0.0 Å for Mg and 0.4 Å for Cu", "note": "The lattice lengths are the unstrained crystal's, and the bare levels the strained film's.", "bare_work_function_eV": 3.94}, "fit": "4 cells of MgCu₂(111) on 7 of ZrSe₂(0001), with [01-1] along [5-4-10], in 87.3 Å² and 156 atoms; the film is strained by +2.3% and +2.3% in the plane and −1.4% along its normal", "values": {"electron_barrier_eV": 0.13, "hole_barrier_eV": 0.71, "work_of_separation_J_per_m2": 1.09, "shortest_distance_across_A": 2.46, "interface_dipole_eV": -1.28}, "standard_errors": {"electron_barrier_eV": 0.2, "hole_barrier_eV": 0.2, "interface_dipole_eV": 0.2}, "definitions": {"electron_barrier_eV": "The substrate's conduction edge less the Fermi level.", "hole_barrier_eV": "The Fermi level less the substrate's valence edge.", "work_of_separation_J_per_m2": "The energy to part the interface into two relaxed slabs, with the film still strained.", "shortest_distance_across_A": "The shortest distance between an atom of the substrate and one of the film.", "interface_dipole_eV": "How far joining raises the film's levels against the substrate's, from where a common vacuum level puts them.", "standard_errors": "Rough allowances for tied endings, a field in a slab, charge in r²SCAN's bands or a semimetal's gap on the k-mesh. They aren't statistical, and leave out the method's own error."}, "search": ["the learned potential PET-MAD, with D3's dispersion, relaxed 48 placings of 3 pairs of endings, and has a work of separation of 1.35 J/m² for this one", "ZrSe₂ ends, before relaxing and in one cell of its face, in Se, Zr at 1.6 Å", "MgCu₂ ends, before relaxing and in one cell of its face, in Mg, Cu at 0.5 Å, Mg at 1.0 Å, Cu₃ at 2.5 Å"], "other_endings": ["in the same DFT with MgCu₂ ending in Cu₃, Mg at 1.5 Å, Cu at 2.0 Å, Mg at 2.5 Å, which ranks 0.06 J/m² behind: electron barrier 0.14 eV, hole barrier 0.71 eV, dipole −0.74 eV and work of separation 1.04 J/m², with a bare work function of 4.49 eV for MgCu₂ and Cu–Se nearest across (its joined cell's furthest atom, of Zr, moved 0.19 Å; less sure, for charge in r²SCAN's own bands)", "in the same DFT with MgCu₂ ending in Mg, Cu₃ at 1.5 Å, which ranks 0.29 J/m² behind: electron barrier 0.14 eV, hole barrier 0.70 eV, dipole −1.81 eV and work of separation 0.91 J/m², with a bare work function of 3.43 eV for MgCu₂ and Mg–Se nearest across (its joined cell's furthest atom, of Mg, moved 0.35 Å; less sure, for charge in r²SCAN's own bands)"], "bonding": "shortest distance across 2.46 Å (Mg–Se, the film's atom first); contacts within 1.17 times their covalent radii and 0.7 Å of both atoms' shortest: Mg–Se 8.0 per nm² at 2.46–2.75 Å, Cu–Se 3.4 per nm² at 2.46–2.47 Å", "structure": {"cell_A": [[-1.898, 9.862, 0.0], [-7.592, -6.575, 0.0], [0.0, 0.0, 48.0]], "symbols": "Se Zr Se Se Zr Se Se Zr Se Se Zr Se Se Zr Se Se Zr Se Se Zr Se Se Zr Se Se Zr Se Se Zr Se Se Zr Se Se Zr Se Se Zr Se Se Zr Se Se Zr Se Se Zr Se Se Zr Se Se Zr Se Se Zr Se Se Zr Se Se Zr Se Se Zr Se Se Zr Se Se Zr Se Se Zr Se Se Zr Se Se Zr Se Se Zr Se Cu Cu Cu Mg Cu Mg Cu Cu Cu Mg Cu Mg Cu Cu Cu Mg Cu Mg Cu Cu Cu Mg Cu Mg Cu Cu Cu Mg Cu Mg Cu Cu Cu Mg Cu Mg Cu Cu Cu Mg Cu Mg Cu Cu Cu Mg Cu Mg Cu Cu Cu Mg Cu Mg Cu Cu Cu Mg Cu Mg Cu Cu Cu Mg Cu Mg Cu Cu Cu Mg Cu Mg", "substrate_atoms": 84, "positions_from_the_learned_potential_A": [[-3.79, -2.19, 7.2], [-5.7, -3.3, 8.76], [-5.7, -1.09, 10.32], [-3.8, -2.19, 13.34], [-5.69, -3.29, 14.9], [-5.69, -1.1, 16.47], [-3.8, -2.19, 19.53], [-5.69, -3.29, 21.1], [-5.69, -1.1, 22.66], [-3.79, -2.24, 25.62], [-5.68, -3.28, 27.22], [-5.62, -1.09, 28.94], [-5.69, 1.1, 7.2], [-7.6, -0.01, 8.76], [-7.59, 2.19, 10.32], [-5.69, 1.1, 13.34], [-7.59, -0.0, 14.9], [-7.59, 2.19, 16.47], [-5.69, 1.1, 19.53], [-7.59, -0.0, 21.1], [-7.59, 2.19, 22.66], [-5.73, 1.1, 25.61], [-7.58, -0.03, 27.2], [-7.51, 2.18, 28.87], [-1.9, 1.1, 7.2], [-3.8, -0.01, 8.76], [-3.8, 2.19, 10.32], [-1.9, 1.1, 13.34], [-3.8, -0.0, 14.9], [-3.8, 2.19, 16.47], [-1.9, 1.1, 19.53], [-3.8, -0.0, 21.1], [-3.8, 2.19, 22.66], [-1.86, 1.06, 25.62], [-3.83, -0.05, 27.08], [-3.78, 2.2, 28.56], [-3.79, 4.38, 7.2], [-5.7, 3.28, 8.76], [-5.7, 5.48, 10.32], [-3.8, 4.38, 13.34], [-5.69, 3.29, 14.9], [-5.69, 5.48, 16.47], [-3.8, 4.38, 19.53], [-5.69, 3.29, 21.1], [-5.69, 5.48, 22.66], [-3.76, 4.43, 25.62], [-5.71, 3.36, 27.08], [-5.71, 5.43, 28.93], [-7.59, 4.38, 7.2], [-1.9, 9.85, 8.76], [-7.59, -4.38, 10.32], [-7.59, 4.38, 13.34], [0.0, 0.0, 14.9], [-7.59, -4.38, 16.47], [-7.59, 4.38, 19.53], [0.0, 0.0, 21.1], [-7.59, -4.38, 22.66], [-7.63, 4.42, 25.62], [-9.46, 3.31, 27.2], [-7.61, -4.31, 28.93], [-7.59, -2.19, 7.2], [-1.9, 3.28, 8.76], [-1.9, 5.48, 10.32], [-7.59, -2.19, 13.34], [-1.9, 3.29, 14.9], [-1.9, 5.48, 16.47], [-7.59, -2.19, 19.53], [-1.9, 3.29, 21.1], [-1.9, 5.48, 22.66], [-7.53, -2.16, 25.62], [-1.82, 3.29, 27.08], [-1.94, 5.43, 28.86], [-1.9, 7.67, 7.2], [-3.8, 6.57, 8.76], [-1.9, -1.09, 10.32], [-1.9, 7.67, 13.34], [-3.8, 6.57, 14.9], [-1.9, -1.1, 16.47], [-1.9, 7.67, 19.53], [-3.8, 6.57, 21.1], [-1.9, -1.1, 22.66], [-1.88, 7.68, 25.7], [-3.81, 6.59, 27.2], [-1.91, -1.01, 28.86], [-7.08, -3.53, 40.8], [-1.42, 1.37, 40.8], [-6.66, 5.53, 40.8], [-8.53, 3.86, 39.55], [-0.94, 2.76, 38.93], [-5.68, -3.26, 38.45], [-2.37, 2.49, 36.99], [-8.05, -2.43, 37.0], [-7.58, -4.91, 36.99], [-5.69, -3.26, 35.47], [-8.55, 3.89, 35.02], [-0.94, 2.76, 34.61], [-4.27, -2.99, 32.98], [-6.15, -4.62, 32.99], [-6.63, -2.18, 32.99], [-0.92, 2.75, 31.71], [-5.7, -3.26, 30.97], [-8.59, 3.8, 30.74], [-4.23, 4.69, 40.8], [-6.17, 3.01, 40.8], [-1.91, 3.88, 40.8], [-3.79, 2.21, 39.55], [-5.69, 4.41, 38.93], [-2.84, 4.95, 38.45], [-7.11, 4.13, 36.99], [-5.21, 5.78, 37.0], [-4.73, 3.31, 36.99], [-2.84, 4.95, 35.5], [-3.79, 2.21, 35.02], [-5.68, 4.41, 34.61], [-1.4, 5.23, 33.11], [-3.29, 3.62, 33.08], [-3.79, 6.04, 33.03], [-5.69, 4.43, 31.72], [-2.74, 4.97, 31.11], [-3.79, 2.22, 31.01], [-8.03, 1.4, 40.8], [-2.37, 6.3, 40.8], [-5.71, 0.59, 40.8], [-7.58, -1.07, 39.55], [-1.89, 7.7, 38.93], [-6.63, 1.67, 38.45], [-3.32, 7.42, 36.99], [-9.0, 2.5, 37.0], [-8.53, 0.02, 36.99], [-6.63, 1.67, 35.5], [-7.55, -1.08, 35.02], [-1.89, 7.69, 34.67], [-5.25, 1.95, 33.08], [-7.1, 0.3, 33.03], [-7.59, 2.78, 33.1], [-1.89, 7.69, 31.86], [-6.7, 1.74, 31.11], [-7.61, -1.0, 30.74], [-3.28, -0.24, 40.8], [-5.22, -1.92, 40.8], [-2.86, 8.81, 40.8], [-4.73, 7.15, 39.55], [-4.74, -0.52, 38.93], [-1.89, 0.02, 38.45], [-6.16, -0.8, 36.99], [-4.26, 0.85, 37.0], [-3.78, -1.62, 36.99], [-1.89, 0.02, 35.5], [-4.76, 7.12, 35.02], [-4.74, -0.52, 34.61], [-0.47, 0.3, 33.03], [-2.38, -1.36, 33.1], [-2.82, 1.08, 33.07], [-4.76, -0.54, 31.72], [-1.92, -0.08, 31.1], [-4.66, 7.12, 30.74]], "relaxed_positions_A": [[-3.79, -2.19, 7.2], [-5.7, -3.3, 8.76], [-5.7, -1.09, 10.32], [-3.8, -2.19, 13.34], [-5.69, -3.29, 14.9], [-5.69, -1.1, 16.47], [-3.8, -2.19, 19.53], [-5.69, -3.29, 21.1], [-5.69, -1.1, 22.66], [-3.79, -2.23, 25.62], [-5.69, -3.27, 27.22], [-5.63, -1.08, 28.89], [-5.69, 1.1, 7.2], [-7.6, -0.01, 8.76], [-7.59, 2.19, 10.32], [-5.69, 1.1, 13.34], [-7.59, 0.0, 14.9], [-7.59, 2.19, 16.47], [-5.69, 1.1, 19.53], [-7.59, 0.0, 21.1], [-7.59, 2.19, 22.66], [-5.73, 1.1, 25.6], [-7.59, -0.01, 27.21], [-7.5, 2.18, 28.87], [-1.9, 1.1, 7.2], [-3.8, -0.01, 8.76], [-3.8, 2.19, 10.32], [-1.9, 1.1, 13.34], [-3.8, 0.0, 14.9], [-3.8, 2.19, 16.47], [-1.9, 1.1, 19.53], [-3.8, 0.0, 21.1], [-3.8, 2.19, 22.66], [-1.85, 1.07, 25.6], [-3.81, -0.03, 27.07], [-3.77, 2.2, 28.57], [-3.79, 4.38, 7.2], [-5.7, 3.28, 8.76], [-5.7, 5.48, 10.32], [-3.8, 4.38, 13.34], [-5.69, 3.29, 14.9], [-5.69, 5.48, 16.47], [-3.8, 4.38, 19.53], [-5.69, 3.29, 21.1], [-5.69, 5.48, 22.66], [-3.77, 4.44, 25.6], [-5.7, 3.33, 27.09], [-5.69, 5.44, 28.88], [-7.59, 4.38, 7.2], [-1.9, 9.85, 8.76], [-7.59, -4.38, 10.32], [-7.59, 4.38, 13.34], [0.0, 0.0, 14.9], [-7.59, -4.38, 16.47], [-7.59, 4.38, 19.53], [0.0, 0.0, 21.1], [-7.59, -4.38, 22.66], [-7.61, 4.41, 25.63], [-9.46, 3.31, 27.2], [-7.61, -4.32, 28.88], [-7.59, -2.19, 7.2], [-1.9, 3.28, 8.76], [-1.9, 5.48, 10.32], [-7.59, -2.19, 13.34], [-1.9, 3.29, 14.9], [-1.9, 5.48, 16.47], [-7.59, -2.19, 19.53], [-1.9, 3.29, 21.1], [-1.9, 5.48, 22.66], [-7.53, -2.16, 25.62], [-1.84, 3.3, 27.07], [-1.95, 5.43, 28.86], [-1.9, 7.67, 7.2], [-3.8, 6.57, 8.76], [-1.9, -1.09, 10.32], [-1.9, 7.67, 13.34], [-3.8, 6.57, 14.9], [-1.9, -1.1, 16.47], [-1.9, 7.67, 19.53], [-3.8, 6.57, 21.1], [-1.9, -1.1, 22.66], [-1.88, 7.68, 25.68], [-3.8, 6.61, 27.19], [-1.91, -1.0, 28.86], [-7.07, -3.52, 40.9], [-1.42, 1.38, 40.9], [-6.65, 5.54, 40.9], [-8.53, 3.87, 39.65], [-0.94, 2.77, 39.03], [-5.68, -3.25, 38.54], [-2.36, 2.5, 37.09], [-8.05, -2.42, 37.09], [-7.57, -4.9, 37.09], [-5.68, -3.25, 35.56], [-8.55, 3.88, 35.11], [-0.94, 2.75, 34.67], [-4.27, -2.99, 33.08], [-6.16, -4.64, 33.08], [-6.63, -2.17, 33.08], [-0.92, 2.75, 31.77], [-5.69, -3.29, 31.08], [-8.6, 3.81, 30.78], [-4.23, 4.7, 40.9], [-6.16, 3.02, 40.9], [-1.9, 3.89, 40.9], [-3.78, 2.23, 39.65], [-5.68, 4.42, 39.03], [-2.83, 4.97, 38.54], [-7.11, 4.15, 37.09], [-5.2, 5.8, 37.09], [-4.73, 3.32, 37.09], [-2.84, 4.96, 35.58], [-3.79, 2.21, 35.1], [-5.68, 4.41, 34.67], [-1.39, 5.22, 33.16], [-3.29, 3.6, 33.13], [-3.79, 6.04, 33.11], [-5.69, 4.43, 31.77], [-2.73, 4.99, 31.16], [-3.8, 2.2, 31.03], [-8.02, 1.41, 40.9], [-2.37, 6.31, 40.9], [-5.7, 0.6, 40.9], [-7.58, -1.06, 39.65], [-1.88, 7.71, 39.03], [-6.63, 1.68, 38.54], [-3.31, 7.43, 37.09], [-9.0, 2.51, 37.09], [-8.52, 0.03, 37.09], [-6.62, 1.68, 35.58], [-7.55, -1.08, 35.12], [-1.89, 7.7, 34.73], [-5.25, 1.95, 33.14], [-7.11, 0.3, 33.11], [-7.59, 2.78, 33.16], [-1.89, 7.69, 31.9], [-6.71, 1.74, 31.16], [-7.58, -1.02, 30.78], [-3.28, -0.23, 40.9], [-5.21, -1.91, 40.9], [-2.85, 8.82, 40.9], [-4.73, 7.16, 39.65], [-4.73, -0.51, 39.03], [-1.88, 0.03, 38.54], [-6.16, -0.79, 37.09], [-4.25, 0.86, 37.09], [-3.78, -1.61, 37.09], [-1.89, 0.04, 35.58], [-4.75, 7.12, 35.11], [-4.74, -0.52, 34.67], [-0.47, 0.29, 33.11], [-2.38, -1.37, 33.17], [-2.83, 1.08, 33.14], [-4.75, -0.54, 31.77], [-1.91, -0.11, 31.16], [-4.68, 7.1, 30.78]], "largest_force_eV_per_A": 0.03}, "notes_on_the_results": {"warnings": ["The Fermi level has reached r²SCAN's own conduction band, whose carriers hold it back, so the barriers are less sure. The edges are read just behind the relaxed atoms."]}, "run_times": ["structure search with the learned potential PET-MAD and D3 (156 atoms): 233 s on 16 vCPUs (AMD EPYC).", "r²SCAN+rVV10 potentials and edges of a bulk crystal in our DFT code (3 atoms): 6 s on 16 vCPUs (AMD EPYC).", "HSE06 band edges of a bulk crystal in our DFT code (3 atoms): 7 s on 16 vCPUs (AMD EPYC).", "r²SCAN+rVV10 relaxation of a slab in our DFT code, 7 runs (72 to 156 atoms): 49 to 877 s each on 16 vCPUs (AMD EPYC, Intel Xeon).", "r²SCAN+rVV10 single point of a slab in our DFT code, 7 runs (72 to 156 atoms): 76 to 742 s each on 16 vCPUs (AMD EPYC)."]}